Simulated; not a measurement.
{"series": "Core-level shifts of Sn in zinc-blende GaAs", "what_changes": "its site, its partner and the charge", "about": "These values are gathered from the members' own records, and the series may have further members that aren't given here. A pair of members is compared in the methods that have both. The methods disagree on it if two put it in opposite orders, each by more than any stated margin, and it's otherwise too close to tell if one is within that margin. Signs are counted likewise. A percentage is null where the mean size is within the margin. Agreement between methods doesn't show that they're right.", "quantities": [{"quantity": "its Sn 3d shift, against the line of Sn_Ga(+1) in the same crystal, in eV", "methods_and_checks": ["Each is a ΔSCF shift in VASP, with a whole core hole, on r²SCAN's structure in a cell of 216 sites, and is positive for a higher binding energy. A small v is a vacancy. This method missed its lab check: r²SCAN's shifts of hosts' atoms were a mean 56% off those measured for the same bonds at surfaces, at interfaces and in films, mostly too large at charged defects and too small at neutral ones, and its shifts of guests were 89% off. That of Si–H in silicon had the wrong sign, and no metal's line was checked. With one k-point, atoms that should be alike beside a deep defect in silicon can differ in their places and shifts, and the most shifted of them is the one given. This host's narrow gap probably gives it the same error."], "members": [{"member": "As_Ga–Sn_Ga(+1)", "note": "The Sn has 4 As at 2.57 to 2.61 Å.", "r²SCAN": -0.21, "HSE06": -0.21, "PBEsol": -0.19}, {"member": "B_Ga–Sn_Ga(+1)", "note": "The Sn has 4 As at 2.59 to 2.63 Å.", "r²SCAN": -0.01, "HSE06": -0.01, "PBEsol": -0.01}, {"member": "Be_Ga–Sn_Ga(0)", "note": "The Sn has 4 As at 2.60 to 2.61 Å.", "r²SCAN": -0.27, "HSE06": -0.27, "PBEsol": -0.25}, {"member": "C_As–Sn_Ga(0)", "note": "The Sn has 1 C at 2.21 Å and 3 As at 2.64 Å.", "r²SCAN": -0.28, "HSE06": -0.27, "PBEsol": -0.25}, {"member": "Cu_Ga–Sn_Ga(-1)", "note": "The Sn has 4 As at 2.58 to 2.61 Å.", "r²SCAN": -0.6, "HSE06": -0.59, "PBEsol": -0.56}, {"member": "Mg_Ga–Sn_Ga(0)", "note": "The Sn has 4 As at 2.57 to 2.61 Å.", "r²SCAN": -0.26, "HSE06": -0.26, "PBEsol": -0.24}, {"member": "N_As–Sn_Ga(-1)", "note": "The Sn has 3 As at 2.70 to 2.71 Å and 1 N at 2.80 Å.", "r²SCAN": -1.53, "HSE06": -1.52, "PBEsol": -1.36}, {"member": "O_As–Sn_Ga(0)", "note": "The Sn has 3 As at 2.67 Å and 1 O at 2.99 Å.", "r²SCAN": -1.18, "HSE06": -1.18, "PBEsol": -1.05}, {"member": "S_As–Sn_Ga(0)", "note": "The Sn has 3 As at 2.68 to 2.69 Å and 1 S at 3.13 Å.", "r²SCAN": -1.33, "HSE06": -1.32, "PBEsol": -1.18}, {"member": "Se_As–Sn_Ga(0)", "note": "The Sn has 3 As at 2.68 to 2.69 Å and 1 Se at 3.17 Å.", "r²SCAN": -1.34, "HSE06": -1.33, "PBEsol": -1.19}, {"member": "Si_As–Sn_Ga(0)", "note": "The Sn has 1 Si at 2.53 Å and 3 As at 2.61 Å.", "r²SCAN": -0.57, "HSE06": -0.58, "PBEsol": -0.53}, {"member": "Sn_As(-1)", "note": "The Sn has 4 Ga at 2.53 to 2.54 Å.", "r²SCAN": -2.44, "HSE06": -2.5, "PBEsol": -2.2}, {"member": "Sn_Ga–H_i(0)", "note": "The Sn has 1 H at 1.83 Å and 4 As at 2.59 to 2.83 Å.", "r²SCAN": -0.74, "HSE06": -0.73, "PBEsol": -0.68}, {"member": "Sn_Ga–Zn_Ga(0)", "note": "The Sn has 4 As at 2.58 to 2.61 Å.", "r²SCAN": -0.28, "HSE06": -0.28, "PBEsol": -0.26}, {"member": "Sn_Ga–v_As(+2)", "note": "The Sn has 3 As at 2.69 to 2.70 Å.", "r²SCAN": -0.38, "HSE06": -0.35, "PBEsol": -0.32}, {"member": "Sn_Ga–v_As(0)", "note": "The Sn has 3 As at 2.68 to 2.72 Å. With the hole the far atoms feel only part of the charge that they do of a hole in the perfect crystal (74% in PBEsol). So some charge may have fallen towards that hole, or another final state may lie close by, and this shift is less sure.", "r²SCAN": -1.11, "HSE06": -1.09, "PBEsol": -1.0}, {"member": "Sn_Ga–v_Ga(-2)", "note": "The Sn has 4 As at 2.59 to 2.63 Å.", "r²SCAN": -0.85, "HSE06": -0.85, "PBEsol": -0.79}], "agreement": {"margin": 0.1, "all methods": {"on_each_member's_sign": {"agree": 16, "disagree": 0, "too_close_to_tell": 1}, "on_each_pair's_order": {"agree": 119, "disagree": 0, "too_close_to_tell": 17}}, "HSE06 against r²SCAN": {"on_each_member's_sign": {"agree": 16, "disagree": 0, "too_close_to_tell": 1}, "on_each_pair's_order": {"agree": 119, "disagree": 0, "too_close_to_tell": 17}, "mean_difference": 0.00235, "mean_absolute_difference_as_percent_of_the_mean_size": 1.3, "mean_absolute_difference_in_changes_between_members_as_percent_of_their_mean_size": 2.4}, "PBEsol against r²SCAN": {"on_each_member's_sign": {"agree": 16, "disagree": 0, "too_close_to_tell": 1}, "on_each_pair's_order": {"agree": 119, "disagree": 0, "too_close_to_tell": 17}, "mean_difference": 0.0776, "mean_absolute_difference_as_percent_of_the_mean_size": 9.9, "mean_absolute_difference_in_changes_between_members_as_percent_of_their_mean_size": 10.8}}}]}